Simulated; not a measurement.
{"property": "ideal tensile strength", "host": "C", "host_structure": "diamond-cubic", "load": "tension along [1 0 0]", "hydrostatic_pressure_GPa": 4, "series": ["The ideal strength of diamond-cubic C in tension along [1 0 0], by pressure"], "definition": "The crystal is stretched along [1 0 0], which is z, with its atoms and the other five stresses relaxed. The x axis is along [0 1 0]. The pressure, which is negative in tension, is applied first and kept. Strains are from that state, and stresses are beyond it. The ideal strength is the first peak of the true stress against the engineering strain, along a path that keeps the cell's periodicity and the symmetry that the load leaves. It is an upper bound for a crystal with no defects, and real ones usually fail far below it.", "method": "r²SCAN, PBEsol and RPBE each relaxed the crystal and followed its own path, in VASP 6.6.1 (a patched build), in a cell of 2 atoms with 21,952 k-points and Gaussian smearing of 0.1 eV. All values are from plane waves to 600 eV and the PAW dataset C_GW_new. Stresses were corrected for the basis's Pulay stress. An optimiser of ours relaxed whatever the load's symmetry leaves free, until what was left should change the stress by about 1% or 0.02 GPa, though a point, even the peak, can be some 6% high where the crystal is about to give way. The highest point was then nudged, within that symmetry, and relaxed again more tightly. A fall of under 2% or 0.03 GPa isn't counted as a peak. The peak is the highest calculated point, so its strain can be off by half a step, and its stress can be about 2% low. HSE06 is a single point at r²SCAN's peak, on 512 k-points. Its stress is the slope of its energy along that path, with r²SCAN's change to the finer mesh added, so it only estimates its own peak. The runs had no spin, and at the highest stress a start from parallel moments found no lower state. r²SCAN's path was tested near its highest stress, and further back if it was unstable there. The test took the phonons by finite displacements (Phonopy), at the 16 wavevectors of a supercell of 32 atoms with 216 k-points, and long waves in every direction from the elastic constants under that stress. It misses instabilities at other wavevectors, and any that has healed by that strain. Wavevectors are in the conventional cell's reciprocal vectors. Gaps are those on the k-mesh. There is no spin–orbit coupling, zero-point motion or temperature.", "known_errors": "Values of this sort haven't been checked against measurements. In a sample of cases, a finer k-mesh with less smearing moved most peaks by under 1%, but several metals' by up to 7%. Where a curve pauses, the mesh can also decide whether that pause counts as the first peak, and so change the value severalfold. Single points in a second code, our DFT code, on the same structures gave most peak stresses within 2%, and all over 1 GPa within 6%. Where PBEsol's peak was estimated in the same way as HSE06's, as a test, it missed that functional's own by 1% at the median, but by over 10% in a few cases.", "peak_stress_GPa": {"r2SCAN": 222.7, "PBEsol": 222.7, "RPBE": 204.5, "HSE06": 236.4}, "agreement": "The methods span 31.9 GPa, or 14% of their mean size.", "strain_at_the_peak_percent": {"r2SCAN": 37.5, "PBEsol": 37.5, "RPBE": 37.5}, "how_the_path_ends": {"r2SCAN, PBEsol and RPBE": "The stress passes through a smooth peak."}, "earlier_instability": "In r²SCAN the path becomes unstable at about 32.0% strain and 216.7 GPa, which is 97% of its highest stress, by a long elastic wave that runs along about (1, 0, 0) in x, y and z and moves the atoms along (0, 0, 1). Beyond that the crystal would leave this path. It may fail there, or turn into a less symmetric form that carries more, which wasn't followed.", "unstrained_crystal": {"space_group": "Fd-3m (227)", "conventional_cell_to_which_the_indices_refer": {"r2SCAN": {"a_ang": 3.548}, "PBEsol": {"a_ang": 3.544}, "RPBE": {"a_ang": 3.577}}, "structure_r2SCAN": {"cell_ang": [[1.774, 1.774, 0.0], [0.0, 1.774, 1.774], [1.774, 0.0, 1.774]], "atoms_ang": ["C 0.000 0.000 0.000", "C 0.887 0.887 0.887"]}}, "path_r2SCAN": {"columns": ["strain_percent", "stress_GPa", "enthalpy_meV_per_atom", "volume_change_percent", "strain_along_x_percent", "strain_along_y_percent", "the_C–C_bond_that_stretches_most_ang", "gap_eV"], "rows": ["0.0 | 0.0 | 0.0 | 0.0 | 0.0 | 0.0 | 1.536 | 4.38", "1.0 | 11.0 | 1.9 | 0.8 | -0.1 | -0.1 | 1.541 | 4.21", "2.5 | 27.2 | 11.8 | 2.0 | -0.2 | -0.2 | 1.547 | 3.97", "5.0 | 53.1 | 46.5 | 4.2 | -0.4 | -0.4 | 1.559 | 3.59", "7.5 | 77.5 | 102.9 | 6.5 | -0.5 | -0.5 | 1.571 | 3.24", "10.0 | 100.4 | 179.7 | 8.8 | -0.6 | -0.6 | 1.584 | 2.9", "12.5 | 121.4 | 275.2 | 11.3 | -0.5 | -0.5 | 1.598 | 2.59", "15.0 | 140.4 | 388.1 | 14.0 | -0.4 | -0.4 | 1.613 | 2.31", "17.5 | 157.5 | 516.8 | 16.8 | -0.3 | -0.3 | 1.628 | 2.04", "20.0 | 172.2 | 659.9 | 19.9 | 0.0 | 0.0 | 1.645 | 1.8", "22.5 | 185.2 | 815.9 | 23.0 | 0.2 | 0.2 | 1.662 | 1.56", "25.0 | 196.3 | 983.2 | 26.2 | 0.5 | 0.5 | 1.679 | 1.35", "27.5 | 205.3 | 1160.4 | 29.6 | 0.8 | 0.8 | 1.697 | 1.14", "30.0 | 212.5 | 1346.1 | 33.1 | 1.2 | 1.2 | 1.715 | 0.96", "32.5 | 217.7 | 1538.8 | 36.8 | 1.6 | 1.6 | 1.734 | 0.7", "35.0 | 221.2 | 1737.1 | 40.6 | 2.1 | 2.1 | 1.753 | 0.31", "37.5 | 222.7 | 1939.5 | 44.5 | 2.5 | 2.5 | 1.773 | 0.0", "40.0 | 220.9 | 2143.9 | 48.7 | 3.1 | 3.1 | 1.793 | 0.0", "42.5 | 217.6 | 2347.8 | 52.4 | 3.4 | 3.4 | 1.811 | 0.0"]}, "tests_of_stability_r2SCAN": {"columns": ["strain_percent", "lowest_phonon", "stiffness_of_the_softest_long_wave_GPa"], "rows": ["20.0 | 16.18 THz at q = (0, 0.5, -0.5) | 199.7", "27.5 | 12.00 THz at q = (0, 0.5, -0.5) | 68.6", "30.0 | 9.24 THz at q = (0, 1, 0) | 29.4", "32.5 | 4.19 THz at q = (0, 1, 0) | -7.2"]}, "path_PBEsol_strain_percent_and_stress_GPa": "0.0 0.01; 1.0 10.5; 2.5 25.9; 5.0 50.8; 7.5 74.4; 10.0 96.6; 12.5 117.3; 15.0 136.1; 17.5 153.2; 20.0 168.4; 22.5 181.4; 25.0 192.8; 27.5 202.5; 30.0 210.4; 32.5 216.4; 35.0 220.7; 37.5 222.7; 40.0 221.2; 42.5 218.9; 45.0 214.9", "path_RPBE_strain_percent_and_stress_GPa": "0.0 0.01; 1.0 10.2; 2.5 25.1; 5.0 49.0; 7.5 71.6; 10.0 92.6; 12.5 112.1; 15.0 129.7; 17.5 145.5; 20.0 159.1; 22.5 171.0; 25.0 181.1; 27.5 189.4; 30.0 195.9; 32.5 200.5; 35.0 203.5; 37.5 204.5; 40.0 202.5; 42.5 199.2", "at_the_highest_stress_r2SCAN": {"space_group": "I4_1/amd (141)", "stresses_xx_yy_zz_yz_xz_xy_GPa_tension_positive": [-0.03, -0.03, 222.7, 0.0, 0.0, 0.0], "bonds_in_the_cell_with_their_lengths_unstrained_and_here_ang": ["4 C–C: 1.54 to 1.77"], "structure": {"cell_ang": [[1.819, 1.819, 0.0], [0.0, 1.819, 2.439], [1.819, 0.0, 2.439]], "atoms_ang": ["C 0.000 0.000 0.000", "C 0.910 0.910 1.220"]}}, "gaps_there_on_HSE06's_mesh_eV": {"HSE06": 0.87, "r2SCAN": 0.0}, "run_times": ["r²SCAN relaxation of the crystal, in VASP, 2 runs (2 atoms): 27 to 60 s each on 16 vCPUs (AMD EPYC).", "r²SCAN relaxations along the path, in VASP (2 atoms): 556 s on 16 vCPUs (AMD EPYC).", "r²SCAN single point at the peak, and a trial of moments, in VASP (2 atoms): 109 s on 16 vCPUs (AMD EPYC).", "HSE06 single point at the peak, in VASP (2 atoms): 106 s on 32 vCPUs (AMD EPYC).", "r²SCAN single point at the peak, in VASP (2 atoms): 12 s on 16 vCPUs (AMD EPYC).", "r²SCAN phonons and stiffness of the unstrained crystal, in VASP (32 atoms): 606 s on 32 vCPUs (AMD EPYC).", "r²SCAN phonons and stiffness of the strained crystal, in VASP, 4 runs (32 atoms): 402 to 675 s each on 32 vCPUs (AMD EPYC).", "PBEsol relaxation of the crystal, in VASP (2 atoms): 17 s on 16 vCPUs (AMD EPYC).", "PBEsol relaxations along the path, in VASP (2 atoms): 269 s on 16 vCPUs (Intel Xeon).", "RPBE relaxation of the crystal, in VASP (2 atoms): 19 s on 16 vCPUs (AMD EPYC).", "RPBE relaxations along the path, in VASP (2 atoms): 338 s on 16 vCPUs (AMD EPYC)."]}